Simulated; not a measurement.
{"property": "how strain changes a point defect's energies", "host": "bixbyite In2O3", "formula": "In2O3", "defect": "Ag on a site of In", "symbol": "Ag_In", "method": "Plane-wave PAW DFT, in a supercell of 160 sites with one k-point away from Γ, Gaussian smearing of 0.01 eV and no symmetry, at 0 K and without vibrations, dispersion or spin–orbit coupling. Each charge starts from its own lowest site, structure and spin, which a search of many sites, rebonded shapes and random moves had found in r²SCAN and HSE06, without strain. HSE06 relaxed the atoms to 0.005 eV/Å without strain, and to 0.01 at each strain of the series. DD-r²SCAN and r²SCAN each moved the atoms again, without strain. Each method has its own lattice and elastic constants, and its cutoff's middle is 510 eV in HSE06, 570 eV in DD-r²SCAN and 570 eV in r²SCAN. DD-r²SCAN is a dielectric-dependent global hybrid on r²SCAN, whose 23.2% of exact exchange is the inverse of r²SCAN's optical permittivity. Each relaxed cell was searched for lower electronic states, with an open shell's net spin held. A strained one starts from the unstrained structure and magnetic order, so another form may come lower under strain. Dipoles come from the stress less the perfect supercell's, averaged over the defect's own symmetry. Charged formation energies have Kumagai and Oba's correction, with r²SCAN's static permittivity and its slope in the strain. Their dipoles take the band edge's own slope, in place of the program's estimated offset.", "known_error": "Against measurements, and as a share of their mean size, HSE06 missed the volumes of 12 dopants in Si, Ge, GaAs and diamond by 20% on average, the pressure shifts of 16 levels in Si, Ge, GaAs and InP by 19%, and the traceless dipoles of 6 defects in Si and diamond by 26%, with every clear sign right. Most of those levels' shifts are largely the band's own. No other host was checked, and so no oxide or nitride.", "definitions": "Strain and stress are positive in tension. The conventional cell's a lies along x and its b in the plane of x and y, and tensors are listed as xx, yy, zz, yz, xz and xy. The elastic dipole is minus the formation energy's slope in the strain, with the atoms' chemical potentials fixed. The relaxation volume is that energy's slope in the pressure, where 1 Å³ is 6.24 meV/GPa. It's the crystal's change of volume at a fixed number of sites. An atom's listed neighbours are only its nearest, and may leave out bonds that are over about a tenth longer. A charged defect's values depend on where its electrons go, and have the Fermi level tied to the valence band's top unless they name the conduction band. Where a strain splits either edge, dipoles and slopes take its mean, while the series takes the highest valence state and the lowest conduction one. Under biaxial strain the crystal is a film on the named plane with a free face, and under uniaxial stress a bar along the named direction with free sides, both by linear elasticity. Slopes are for the printed orientation under each equivalent plane or direction. The series takes at each sign the one that lowers the energy most, as if the defect could turn. Each charge is oriented and turned by itself, so the difference of two charges' printed slopes needn't be a level's. The values hold only for the printed form and its copies under the host's symmetry. Any form on an unlike site or along an unlike bond wasn't strained, though it can lie close in energy and have slopes of the other sign.", "notes": ["By the search it can also take the charge +2, at which it wasn't strained.", "All the methods share a supercell and k-point that needn't have the host's symmetry. Where an unpaired electron has nearly equal orbitals to choose from, that can pick one or turn the dipole."], "host_crystal": {"space_group": "Ia-3", "a_b_c_Å": {"HSE06": [10.139, 10.139, 10.139], "DD-r²SCAN": [10.079, 10.079, 10.079], "r²SCAN": [10.157, 10.157, 10.157]}, "volume_per_atom_Å3": {"HSE06": 13.03, "DD-r²SCAN": 12.8, "r²SCAN": 13.1}, "bulk_modulus_GPa": {"HSE06": 171, "DD-r²SCAN": 186, "r²SCAN": 169}, "elastic_constants_in_HSE06_GPa": {"C11": 260, "C12": 127, "C44": 67}, "band_gap_eV": {"HSE06": 2.64, "DD-r²SCAN": 3.67, "r²SCAN": 1.67}, "gap_under_pressure_meV_per_GPa": {"HSE06": 37.1, "DD-r²SCAN": 35.6, "r²SCAN": 33.7}, "dipole_to_add_per_unit_charge_for_the_conduction_band_in_HSE06_eV": [6.3, 6.3, 6.3, 0.0, 0.0, 0.0]}, "states": [{"charge": 1, "net_spin_μB": 1, "structure_in_HSE06": {"point_group_within_0.04_Å": "-1", "in_words": "One Ag has 4 O at 2.04 Å and 2 O at 2.23 Å, and lies on a site of In, which in the perfect crystal has 6 neighbours at a mean 2.18 Å. The largest moments, in μB, are 0.29 on Ag, 0.25 on O and 0.25 on O.", "nearest_atoms_Å": ["Ag 0.00 0.00 0.00", "O 0.89 -1.26 1.33", "O -0.89 1.26 -1.33", "O -1.30 0.89 1.29", "O 1.30 -0.89 -1.29", "O -1.38 -1.45 -1.00", "O 1.38 1.45 1.00"]}, "Bader_charges_and_volumes_in_HSE06": "Ag +1.41 e and 12.4 Å³; the perfect host's In +1.97 e and 12.1 Å³; the perfect host's O -1.32 e and 13.6 Å³", "elastic_dipole_eV": {"HSE06": [-1.7, -3.9, -1.4, 0.2, 0.5, 2.3], "DD-r²SCAN": [-2.1, -4.3, -1.7, 0.3, 0.4, 2.3], "r²SCAN": [-1.0, -3.1, -0.7, 0.4, 0.5, 1.8]}, "relaxation_volume_Å3": {"HSE06": -2.2, "DD-r²SCAN": -2.3, "r²SCAN": -1.5}, "relaxation_volume_with_the_Fermi_level_at_the_conduction_band_Å3": {"HSE06": 3.7, "DD-r²SCAN": 3.4, "r²SCAN": 3.9}, "slopes_of_the_formation_energy": {"meV_per_%_of_biaxial_strain": {"(0 0 1)": {"HSE06": 42, "DD-r²SCAN": 46, "r²SCAN": 34}, "(0 1 0)": {"HSE06": -6, "DD-r²SCAN": -5, "r²SCAN": -13}, "(1 0 0)": {"HSE06": 36, "DD-r²SCAN": 38, "r²SCAN": 28}}, "meV_per_%_of_strain_under_uniaxial_stress": {"[1 1 0]": {"HSE06": -16, "DD-r²SCAN": -14, "r²SCAN": -13}, "[1 -1 0]": {"HSE06": 44, "DD-r²SCAN": 46, "r²SCAN": 36}, "[1 0 -1]": {"HSE06": 4, "DD-r²SCAN": 4, "r²SCAN": 3}, "[1 0 1]": {"HSE06": -8, "DD-r²SCAN": -7, "r²SCAN": -11}, "[0 1 -1]": {"HSE06": 14, "DD-r²SCAN": 17, "r²SCAN": 15}, "[0 1 1]": {"HSE06": 10, "DD-r²SCAN": 9, "r²SCAN": 4}}}}, {"charge": 0, "net_spin_μB": 0, "structure_in_HSE06": {"point_group_within_0.1_Å": "2", "in_words": "One Ag has 4 O at 1.98 to 2.10 Å, and lies 0.17 Å from a site of In, which in the perfect crystal has 6 neighbours at a mean 2.19 Å.", "nearest_atoms_Å": ["Ag 0.00 0.00 0.00", "O -1.06 0.95 1.38", "O 1.06 -0.95 1.38", "O -1.08 1.27 -1.28", "O 1.08 -1.27 -1.28"]}, "Bader_charges_and_volumes_in_HSE06": "Ag +1.25 e and 14.3 Å³", "elastic_dipole_eV": {"HSE06": [-0.3, 1.5, 2.0, 0.0, 0.0, 4.8], "DD-r²SCAN": [-0.5, 1.4, 2.0, 0.0, 0.0, 4.8], "r²SCAN": [-0.1, 1.5, 2.0, 0.0, 0.0, 4.2]}, "relaxation_volume_Å3": {"HSE06": 1.0, "DD-r²SCAN": 0.8, "r²SCAN": 1.1}, "slopes_of_the_formation_energy": {"meV_per_%_of_biaxial_strain": {"(0 0 1)": {"HSE06": 7, "DD-r²SCAN": 11, "r²SCAN": 6}, "(0 1 0)": {"HSE06": -3, "DD-r²SCAN": -2, "r²SCAN": -4}, "(1 0 0)": {"HSE06": -38, "DD-r²SCAN": -39, "r²SCAN": -35}}, "meV_per_%_of_strain_under_uniaxial_stress": {"[1 1 0]": {"HSE06": -61, "DD-r²SCAN": -59, "r²SCAN": -53}, "[1 -1 0]": {"HSE06": 66, "DD-r²SCAN": 67, "r²SCAN": 57}, "[1 0 -1], [1 0 1]": {"HSE06": -1, "DD-r²SCAN": -1, "r²SCAN": -1}, "[0 1 -1], [0 1 1]": {"HSE06": -13, "DD-r²SCAN": -13, "r²SCAN": -12}}}}, {"charge": -1, "net_spin_μB": 1, "structure_in_HSE06": {"point_group_within_0.04_Å": "2", "in_words": "One Ag has 2 O at 2.11 to 2.12 Å, 2 O at 2.28 Å and 2 O at 2.51 Å, and lies on a site of In, which in the perfect crystal has 6 neighbours at a mean 2.19 Å. The largest moments, in μB, are 0.50 on Ag, 0.13 on O, 0.13 on O and 0.10 on O.", "nearest_atoms_Å": ["Ag 0.00 0.00 0.00", "O -1.15 1.01 1.47", "O 1.15 -1.00 1.47", "O -1.19 1.41 -1.34", "O 1.19 -1.41 -1.34", "O 1.74 1.47 -1.05", "O -1.74 -1.47 -1.05"]}, "Bader_charges_and_volumes_in_HSE06": "Ag +1.03 e and 15.8 Å³", "elastic_dipole_eV": {"HSE06": [3.5, 4.4, 5.2, 0.0, 0.0, 1.6], "DD-r²SCAN": [3.5, 4.4, 5.4, 0.0, 0.0, 1.6], "r²SCAN": [3.2, 4.0, 4.9, 0.0, 0.0, 1.4]}, "relaxation_volume_Å3": {"HSE06": 4.1, "DD-r²SCAN": 3.8, "r²SCAN": 3.8}, "relaxation_volume_with_the_Fermi_level_at_the_conduction_band_Å3": {"HSE06": -1.8, "DD-r²SCAN": -1.9, "r²SCAN": -1.6}, "slopes_of_the_formation_energy": {"meV_per_%_of_biaxial_strain": {"(0 0 1)": {"HSE06": -28, "DD-r²SCAN": -24, "r²SCAN": -24}, "(0 1 0)": {"HSE06": -45, "DD-r²SCAN": -45, "r²SCAN": -41}, "(1 0 0)": {"HSE06": -62, "DD-r²SCAN": -63, "r²SCAN": -56}}, "meV_per_%_of_strain_under_uniaxial_stress": {"[1 1 0]": {"HSE06": -30, "DD-r²SCAN": -29, "r²SCAN": -26}, "[1 -1 0]": {"HSE06": 12, "DD-r²SCAN": 13, "r²SCAN": 10}, "[1 0 -1], [1 0 1]": {"HSE06": -15, "DD-r²SCAN": -15, "r²SCAN": -14}, "[0 1 -1], [0 1 1]": {"HSE06": -21, "DD-r²SCAN": -22, "r²SCAN": -19}}}}], "levels": [{"transition": "(+1/0)", "notes": ["These charges' lowest forms are different centres, on unlike sites. So this level and its shifts hold only if the defect can move from one to the other."], "above_the_valence_band_eV": {"HSE06": 0.82, "DD-r²SCAN": 1.26, "r²SCAN": 0.47}, "growth_of_its_distance_from_the_valence_band_meV_per_GPa": {"HSE06": 20, "DD-r²SCAN": 20, "r²SCAN": 16}, "growth_of_its_distance_from_the_conduction_band_meV_per_GPa": {"HSE06": 17, "DD-r²SCAN": 16, "r²SCAN": 17}}, {"transition": "(0/-1)", "above_the_valence_band_eV": {"HSE06": 1.93, "DD-r²SCAN": 2.3, "r²SCAN": 1.46}, "growth_of_its_distance_from_the_valence_band_meV_per_GPa": {"HSE06": 19, "DD-r²SCAN": 19, "r²SCAN": 17}, "growth_of_its_distance_from_the_conduction_band_meV_per_GPa": {"HSE06": 18, "DD-r²SCAN": 17, "r²SCAN": 17}}], "agreement_of_the_methods": "Each of the defect's volumes and slopes has 3 methods. Of the 29 that aren't close to zero, they agree on every sign, and their range is a median 15% of the largest size. They agree on the order of the charges' volumes.", "series_in_HSE06": {"hydrostatic_pressure": {"volume_change_%": [-1.5, 0.0, 1.5], "pressure_GPa": [2.66, 0.0, -2.47], "band_gap_eV": [2.734, 2.637, 2.543], "charge_+1": {"change_in_formation_energy_meV": [-36, 0, 33], "the_same_at_the_conduction_band_meV": [60, 0, -62], "mean_distance_from_Ag_to_its_6_nearest_O_Å": [2.09, 2.102, 2.113]}, "charge_0": {"change_in_formation_energy_meV": [14, 0, -18], "mean_distance_from_Ag_to_its_4_nearest_O_Å": [2.035, 2.042, 2.049]}, "charge_-1": {"change_in_formation_energy_meV": [65, 0, -67], "mean_distance_from_Ag_to_its_4_nearest_O_Å": [2.188, 2.198, 2.208]}, "(+1/0)_between_different_centres_above_the_valence_band_eV": [0.871, 0.82, 0.769], "(0/-1)_above_the_valence_band_eV": [1.982, 1.932, 1.883]}, "biaxial_strain_on_(0 0 1)_unless_another_is_named": {"strain_%": [-2.0, -1.0, 0.0, 1.0, 2.0], "stress_GPa": [-5.54, -2.7, 0.0, 2.56, 4.99], "volume_change_per_unit_strain": 1.02, "band_gap_eV": [2.72, 2.685, 2.637, 2.558, 2.467], "rise_of_the_valence_top_beyond_its_mean_slope_meV": [38, 15, 0, 13, 33], "charge_+1": {"plane": ["(0 0 1)", "(0 0 1)", null, "(0 1 0)", "(0 1 0)"], "change_in_formation_energy_meV": [-55, -29, 0, 3, 5], "the_same_at_the_conduction_band_meV": [27, 19, 0, -77, -165], "mean_distance_from_Ag_to_its_6_nearest_O_Å": [2.089, 2.095, 2.102, 2.112, 2.122]}, "charge_0": {"plane": ["(0 0 1)", "(0 0 1)", null, "(1 0 0)", "(1 0 0)"], "change_in_formation_energy_meV": [-21, -9, 0, -43, -95], "mean_distance_from_Ag_to_its_4_nearest_O_Å": [2.031, 2.037, 2.042, 2.045, 2.048]}, "charge_-1": {"plane": ["(0 0 1)", "(0 0 1)", null, "(1 0 0)", "(1 0 0)"], "change_in_formation_energy_meV": [7, 10, 0, -79, -172], "mean_distance_from_Ag_to_its_4_nearest_O_Å": [2.183, 2.19, 2.198, 2.203, 2.207]}, "(+1/0)_between_different_centres_above_the_valence_band_eV": [0.855, 0.84, 0.82, 0.774, 0.72], "(0/-1)_above_the_valence_band_eV": [1.959, 1.95, 1.932, 1.896, 1.855]}, "uniaxial_stress_along_[1 1 0]_unless_another_is_named": {"strain_%": [-1.0, 0.0, 1.0], "stress_GPa": [-1.81, 0.0, 1.74], "volume_change_per_unit_strain": 0.35, "band_gap_eV": [2.654, 2.637, 2.612], "rise_of_the_valence_top_beyond_its_mean_slope_meV": [5, 0, 3], "charge_+1": {"direction": ["[1 -1 0]", null, "[1 1 0]"], "change_in_formation_energy_meV": [-39, 0, -14], "the_same_at_the_conduction_band_meV": [-22, 0, -39], "mean_distance_from_Ag_to_its_6_nearest_O_Å": [2.1, 2.102, 2.105]}, "charge_0": {"direction": ["[1 -1 0]", null, "[1 1 0]"], "change_in_formation_energy_meV": [-65, 0, -62], "mean_distance_from_Ag_to_its_4_nearest_O_Å": [2.036, 2.042, 2.04]}, "charge_-1": {"direction": ["[1 -1 0]", null, "[1 1 0]"], "change_in_formation_energy_meV": [-17, 0, -34], "mean_distance_from_Ag_to_its_4_nearest_O_Å": [2.19, 2.198, 2.196]}, "(+1/0)_between_different_centres_above_the_valence_band_eV": [0.794, 0.82, 0.772], "(0/-1)_above_the_valence_band_eV": [1.979, 1.932, 1.959]}}, "run_times": ["HSE06 relaxation and search for lower states of the perfect supercell, in the DFT code (160 atoms): 33 s on one H200.", "HSE06 relaxation and search for lower states, in the DFT code, 3 runs (160 atoms): 1,778 to 3,367 s each on 16 vCPUs (Intel Xeon 6975P-C).", "HSE06 relaxations and searches for lower states under strain of the perfect supercell, in the DFT code (160 atoms): 53 s on one H100.", "HSE06 relaxations and searches for lower states under strain of the perfect supercell, in the DFT code, 5 runs (160 atoms): 62 to 116 s each on one H200.", "HSE06 relaxations and searches for lower states under strain, in the DFT code, 3 runs (160 atoms): 12,196 to 22,251 s each on 16 vCPUs (Intel Xeon).", "DD-r²SCAN relaxation and search for lower states of the perfect supercell, in the DFT code (160 atoms): 50 s on one H100.", "DD-r²SCAN relaxation and search for lower states, in the DFT code, 3 runs (160 atoms): 47 to 67 s each on one H100.", "r²SCAN relaxation and search for lower states of the perfect supercell, in the DFT code (160 atoms): 91 s on 16 vCPUs (AMD EPYC).", "r²SCAN relaxation and search for lower states, in the DFT code, 3 runs (160 atoms): 195 to 340 s each on 16 vCPUs (AMD EPYC 9755, Intel Xeon 6975P-C)."]}